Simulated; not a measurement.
{"series": "Thermal ALD from Ti(C6H6)2 and SiH3Cl", "what_changes": "the film or its face", "about": "These values are gathered from the members' own records, and the series may have further members that aren't given here. A pair of members is compared in the methods that have both. The methods disagree on it if two put it in opposite orders, each by more than any stated margin, and it's otherwise too close to tell if one is within that margin. Signs are counted likewise. A percentage is null where the mean size is within the margin. Agreement between methods doesn't show that they're right.", "quantities": [{"quantity": "the lowest temperature at which the precursor by itself goes on depositing its metal, or a carbide, nitride, oxide or phosphide of it, in K", "methods_and_checks": ["Our own mean-field simulations of thermal ALD on one face of the film, every 25 °C from 50 to 650 °C, with rate constants from plane-wave DFT: rev-vdW-DF2's structures and vibrations, and each functional's single points. Doses are 10 Pa of the precursor for 2 s and 100 Pa of each co-reactant for 10 s. optB88-vdW is close kin to rev-vdW-DF2, and RPBE has no dispersion, which can give a molecule a false barrier to landing. The model has only the film's own surface and buries free carbon only where a quantity says so, so it can miss the decomposition that ends a real window. It assumes that by-products never return, so that an uphill cycle can run, that a dose of Si or B limits itself, and that just one layer of a compound film can react in a cycle, and mixes freely. It also assumes that H and a co-reactant's own species don't crowd the precursor's, though in DFT's layers they do. Many windows rest on that, so a note gives rev-vdW-DF2's value with shared crowding where it differs. Each cycle has its own list of steps, whose choice can change a carbon-bearing precursor's growth hundreds of times, and decide whether there is any. A full layer can jam, since a step's products need their whole size in it, which can give a false lack of growth. Growth can be very sensitive to those sizes: making one residue 7% smaller cut one cycle's a hundredfold, and giving fragments that differ only in H their own sizes, in place of one, moved some onsets by over 200 K, in several functionals alike. Growth counts as the film's where it's near its composition, the precursor doesn't go on depositing with its residues, and no one foreign solid stays favoured, with over one atom a nm² of its foreign elements on the face, through all the doses (in unlimited growth, the precursor's) of the last cycle, or of most of the last ones where they swing. One usually is after some dose, so a real film may be impure. Growth doesn't count as self-limited where a longer dose of the precursor, or of a co-reactant with Al or Zn, was found to raise the deposit steeply, to several layers. All four functionals put every checked deposition from a halide, a carbonyl or RuO4 too far uphill, by about half of its enthalpy's mean size, so a lack of growth, or etching, may be false even where they agree. This model missed our pass mark against published processes (70% of each outcome right, and temperatures within 50 K, better than guessing their median and 75% in order). So did an earlier version, whose cases guided its changes. It ran at its own doses, on flat faces, and is fitted to no case, but wasn't built blind to any. Growth counted, self-limited or not, at any temperature that the paper tried, unless one foreign solid stayed favoured. The figures are rev-vdW-DF2's. Its new cases are too few for a pass. Of 6 processes that grew the metal, it grew it in 3, but all of those are just old cases with one more dose. In 6 that grew an oxide or a nitride, it grew no metal, but nothing else either. For 7 precursors, its temperatures of decomposition were a mean 219 K from the published ones (42% of the absolute temperature; +162 K with its sign), or 120 K (23%; +40 K) if their carbon can become graphite, against 85 K for guessing their median. Many of the published ones are only upper bounds, and one is disputed. On the old cases, which are no test of the changes, it grew the metal in 19 of the 24 that did (RPBE in 4, and rev-vdW-DF2 in 2 if every adsorbate crowds every other), and wrongly in 3 of the 11 that didn't. It was off by 78 K (16%; +58 K) in 18 lowest reported temperatures of growth, against 47 K for guessing, and by 267 K (50%; +255 K) in 8 of decomposition, or 126 K (24%; +37 K) with graphite, against 86 K. Temperatures outside 50 to 650 °C count as those ends, and without graphite 9 of the 15 precursors didn't decompose below 650 °C. Most of the processes that grew the metal burn the ligands of Ru, Rh or Ir, and none confirms the model's growth from a chloride, or of a silicide or an aluminide. The model also missed our pass mark on published processes for Co, Cu, Ni, Pt, W and four nitrides, with no silicide or aluminide among them. They were listed beforehand, but the model was then changed after runs on closely related cycles, and a few weren't calculated. In rev-vdW-DF2 it grew the metal in 13 of 15 that did (7 if every adsorbate crowds every other, and 4 in RPBE), though two of those were only a Cu precursor's own decomposition. The count stayed at 13 until more of nitrogen's steps were added, which made it 14, but that came after these results had been seen, so the gain is no test. It grew the metal in just 2 of 12 more that had been set aside as poorer tests. It grew a conducting nitride in 2 of 10 that did, and only from 450 °C. Of 28 that gave an oxide, another nitride or nothing, it wrongly grew the conductor in 11 (4 with that crowding), and nothing in 14. With O₂ or O₃ as the only co-reactant, all 12 processes of Co, Cu, Ni and W really gave oxides, but it gave the metal in 7. It was off by a mean 122 K (23% of the absolute temperature; +89 K with its sign) in 11 lowest reported temperatures of growth, most of all on the nitrides, against 79 K for guessing their median. In 11 temperatures of decomposition, many only bounds and none on Cu or Ni, it was off by 264 K (51%; +264 K), or 135 K (26%; +84 K) with graphite, against 66 K. Those figures count as 650 °C the 2 that didn't grow below that, and the 7 that didn't decompose (1 with graphite)."], "members": [{"member": "C49-TiSi₂(021)", "note": "No temperature can be given in r²SCAN+rVV10 and RPBE. With shared crowding, 823 K. Any metal from the precursor by itself grows at this compound face's rates, though it would soon cover the face, so such growth may be false. The precursor's carbon has no sink in the model's main runs, so any that stays shuts the face, and limits the growth by assumption. A lack of deposition by the precursor alone, or a window's upper end, is therefore no sign that it's stable. In the other limit, if its carbon can also become graphite with no barrier, which may be too easy, the precursor alone first goes on depositing at 400 °C in rev-vdW-DF2. Only bare C atoms and chains become graphite, so any other fragments can jam the face, and delay that by over 100 K.", "rev-vdW-DF2": 898.0, "optB88-vdW": 798.0}, {"member": "C54-TiSi₂(111)", "note": "No temperature can be given in rev-vdW-DF2, r²SCAN+rVV10, optB88-vdW and RPBE. The precursor's carbon has no sink in the model's main runs, so any that stays shuts the face, and limits the growth by assumption. A lack of deposition by the precursor alone, or a window's upper end, is therefore no sign that it's stable. In the other limit, if its carbon can also become graphite with no barrier, which may be too easy, the precursor alone first goes on depositing at 425 °C in rev-vdW-DF2. Only bare C atoms and chains become graphite, so any other fragments can jam the face, and delay that by over 100 K."}, {"member": "C54-TiSi₂(131)", "note": "No temperature can be given in rev-vdW-DF2, r²SCAN+rVV10, optB88-vdW and RPBE. The precursor's carbon has no sink in the model's main runs, so any that stays shuts the face, and limits the growth by assumption. A lack of deposition by the precursor alone, or a window's upper end, is therefore no sign that it's stable. In the other limit, if its carbon can also become graphite with no barrier, which may be too easy, the precursor alone first goes on depositing at 325 °C in rev-vdW-DF2. Only bare C atoms and chains become graphite, so any other fragments can jam the face, and delay that by over 100 K."}, {"member": "TiSi(210)", "note": "No temperature can be given in rev-vdW-DF2, r²SCAN+rVV10, optB88-vdW and RPBE. The precursor's carbon has no sink in the model's main runs, so any that stays shuts the face, and limits the growth by assumption. A lack of deposition by the precursor alone, or a window's upper end, is therefore no sign that it's stable. In the other limit, if its carbon can also become graphite with no barrier, which may be too easy, the precursor alone first goes on depositing at 425 °C in rev-vdW-DF2. Only bare C atoms and chains become graphite, so any other fragments can jam the face, and delay that by over 100 K."}, {"member": "Ti₅Si₃(0001)", "note": "No temperature can be given in rev-vdW-DF2, r²SCAN+rVV10 and optB88-vdW. With shared crowding, 523 K. Any metal from the precursor by itself grows at this compound face's rates, though it would soon cover the face, so such growth may be false. The precursor's carbon has no sink in the model's main runs, so any that stays shuts the face, and limits the growth by assumption. A lack of deposition by the precursor alone, or a window's upper end, is therefore no sign that it's stable. In the other limit, if its carbon can also become graphite with no barrier, which may be too easy, the precursor alone still stops up to 650 °C in rev-vdW-DF2. Other residues, or fragments that don't reach bare C, can still shut the face, so that is no sign of stability either.", "RPBE": 398.0}]}, {"quantity": "the lowest temperature at which one dose of the precursor by itself leaves a C atom a nm² in broken ligands, in K", "methods_and_checks": ["Our own mean-field simulations of thermal ALD on one face of the film, every 25 °C from 50 to 650 °C, with rate constants from plane-wave DFT: rev-vdW-DF2's structures and vibrations, and each functional's single points. Doses are 10 Pa of the precursor for 2 s and 100 Pa of each co-reactant for 10 s. optB88-vdW is close kin to rev-vdW-DF2, and RPBE has no dispersion, which can give a molecule a false barrier to landing. The model has only the film's own surface and buries free carbon only where a quantity says so, so it can miss the decomposition that ends a real window. It assumes that by-products never return, so that an uphill cycle can run, that a dose of Si or B limits itself, and that just one layer of a compound film can react in a cycle, and mixes freely. It also assumes that H and a co-reactant's own species don't crowd the precursor's, though in DFT's layers they do. Many windows rest on that, so a note gives rev-vdW-DF2's value with shared crowding where it differs. Each cycle has its own list of steps, whose choice can change a carbon-bearing precursor's growth hundreds of times, and decide whether there is any. A full layer can jam, since a step's products need their whole size in it, which can give a false lack of growth. Growth can be very sensitive to those sizes: making one residue 7% smaller cut one cycle's a hundredfold, and giving fragments that differ only in H their own sizes, in place of one, moved some onsets by over 200 K, in several functionals alike. Growth counts as the film's where it's near its composition, the precursor doesn't go on depositing with its residues, and no one foreign solid stays favoured, with over one atom a nm² of its foreign elements on the face, through all the doses (in unlimited growth, the precursor's) of the last cycle, or of most of the last ones where they swing. One usually is after some dose, so a real film may be impure. Growth doesn't count as self-limited where a longer dose of the precursor, or of a co-reactant with Al or Zn, was found to raise the deposit steeply, to several layers. All four functionals put every checked deposition from a halide, a carbonyl or RuO4 too far uphill, by about half of its enthalpy's mean size, so a lack of growth, or etching, may be false even where they agree. This model missed our pass mark against published processes (70% of each outcome right, and temperatures within 50 K, better than guessing their median and 75% in order). So did an earlier version, whose cases guided its changes. It ran at its own doses, on flat faces, and is fitted to no case, but wasn't built blind to any. Growth counted, self-limited or not, at any temperature that the paper tried, unless one foreign solid stayed favoured. The figures are rev-vdW-DF2's. Its new cases are too few for a pass. Of 6 processes that grew the metal, it grew it in 3, but all of those are just old cases with one more dose. In 6 that grew an oxide or a nitride, it grew no metal, but nothing else either. For 7 precursors, its temperatures of decomposition were a mean 219 K from the published ones (42% of the absolute temperature; +162 K with its sign), or 120 K (23%; +40 K) if their carbon can become graphite, against 85 K for guessing their median. Many of the published ones are only upper bounds, and one is disputed. On the old cases, which are no test of the changes, it grew the metal in 19 of the 24 that did (RPBE in 4, and rev-vdW-DF2 in 2 if every adsorbate crowds every other), and wrongly in 3 of the 11 that didn't. It was off by 78 K (16%; +58 K) in 18 lowest reported temperatures of growth, against 47 K for guessing, and by 267 K (50%; +255 K) in 8 of decomposition, or 126 K (24%; +37 K) with graphite, against 86 K. Temperatures outside 50 to 650 °C count as those ends, and without graphite 9 of the 15 precursors didn't decompose below 650 °C. Most of the processes that grew the metal burn the ligands of Ru, Rh or Ir, and none confirms the model's growth from a chloride, or of a silicide or an aluminide. The model also missed our pass mark on published processes for Co, Cu, Ni, Pt, W and four nitrides, with no silicide or aluminide among them. They were listed beforehand, but the model was then changed after runs on closely related cycles, and a few weren't calculated. In rev-vdW-DF2 it grew the metal in 13 of 15 that did (7 if every adsorbate crowds every other, and 4 in RPBE), though two of those were only a Cu precursor's own decomposition. The count stayed at 13 until more of nitrogen's steps were added, which made it 14, but that came after these results had been seen, so the gain is no test. It grew the metal in just 2 of 12 more that had been set aside as poorer tests. It grew a conducting nitride in 2 of 10 that did, and only from 450 °C. Of 28 that gave an oxide, another nitride or nothing, it wrongly grew the conductor in 11 (4 with that crowding), and nothing in 14. With O₂ or O₃ as the only co-reactant, all 12 processes of Co, Cu, Ni and W really gave oxides, but it gave the metal in 7. It was off by a mean 122 K (23% of the absolute temperature; +89 K with its sign) in 11 lowest reported temperatures of growth, most of all on the nitrides, against 79 K for guessing their median. In 11 temperatures of decomposition, many only bounds and none on Cu or Ni, it was off by 264 K (51%; +264 K), or 135 K (26%; +84 K) with graphite, against 66 K. Those figures count as 650 °C the 2 that didn't grow below that, and the 7 that didn't decompose (1 with graphite)."], "members": [{"member": "C49-TiSi₂(021)", "note": "None up to 923 K in RPBE. With shared crowding, 648 K. Any metal from the precursor by itself grows at this compound face's rates, though it would soon cover the face, so such growth may be false. The precursor's carbon has no sink in the model's main runs, so any that stays shuts the face, and limits the growth by assumption. A lack of deposition by the precursor alone, or a window's upper end, is therefore no sign that it's stable. In the other limit, if its carbon can also become graphite with no barrier, which may be too easy, the precursor alone first goes on depositing at 400 °C in rev-vdW-DF2. Only bare C atoms and chains become graphite, so any other fragments can jam the face, and delay that by over 100 K.", "rev-vdW-DF2": 623.0, "r²SCAN+rVV10": 673.0, "optB88-vdW": 673.0}, {"member": "C54-TiSi₂(111)", "note": "None up to 923 K in RPBE. Perhaps lower in rev-vdW-DF2, r²SCAN+rVV10 and optB88-vdW. The precursor's carbon has no sink in the model's main runs, so any that stays shuts the face, and limits the growth by assumption. A lack of deposition by the precursor alone, or a window's upper end, is therefore no sign that it's stable. In the other limit, if its carbon can also become graphite with no barrier, which may be too easy, the precursor alone first goes on depositing at 425 °C in rev-vdW-DF2. Only bare C atoms and chains become graphite, so any other fragments can jam the face, and delay that by over 100 K.", "rev-vdW-DF2": 323.0, "r²SCAN+rVV10": 323.0, "optB88-vdW": 323.0}, {"member": "C54-TiSi₂(131)", "note": "None up to 923 K in RPBE. Perhaps lower in rev-vdW-DF2, r²SCAN+rVV10 and optB88-vdW. The precursor's carbon has no sink in the model's main runs, so any that stays shuts the face, and limits the growth by assumption. A lack of deposition by the precursor alone, or a window's upper end, is therefore no sign that it's stable. In the other limit, if its carbon can also become graphite with no barrier, which may be too easy, the precursor alone first goes on depositing at 325 °C in rev-vdW-DF2. Only bare C atoms and chains become graphite, so any other fragments can jam the face, and delay that by over 100 K.", "rev-vdW-DF2": 323.0, "r²SCAN+rVV10": 323.0, "optB88-vdW": 323.0}, {"member": "TiSi(210)", "note": "None up to 923 K in RPBE. Perhaps lower in rev-vdW-DF2, r²SCAN+rVV10 and optB88-vdW. The precursor's carbon has no sink in the model's main runs, so any that stays shuts the face, and limits the growth by assumption. A lack of deposition by the precursor alone, or a window's upper end, is therefore no sign that it's stable. In the other limit, if its carbon can also become graphite with no barrier, which may be too easy, the precursor alone first goes on depositing at 425 °C in rev-vdW-DF2. Only bare C atoms and chains become graphite, so any other fragments can jam the face, and delay that by over 100 K.", "rev-vdW-DF2": 323.0, "r²SCAN+rVV10": 323.0, "optB88-vdW": 323.0}, {"member": "Ti₅Si₃(0001)", "note": "Perhaps lower in rev-vdW-DF2, r²SCAN+rVV10, optB88-vdW and RPBE. Any metal from the precursor by itself grows at this compound face's rates, though it would soon cover the face, so such growth may be false. The precursor's carbon has no sink in the model's main runs, so any that stays shuts the face, and limits the growth by assumption. A lack of deposition by the precursor alone, or a window's upper end, is therefore no sign that it's stable. In the other limit, if its carbon can also become graphite with no barrier, which may be too easy, the precursor alone still stops up to 650 °C in rev-vdW-DF2. Other residues, or fragments that don't reach bare C, can still shut the face, so that is no sign of stability either.", "rev-vdW-DF2": 323.0, "r²SCAN+rVV10": 323.0, "optB88-vdW": 323.0, "RPBE": 323.0}], "agreement": {"margin": 25.0, "all methods but RPBE": {"on_each_member's_sign": {"agree": 5, "disagree": 0}, "on_each_pair's_order": {"agree": 4, "disagree": 0, "too_close_to_tell": 6}}, "all methods": {"on_each_member's_sign": {"agree": 5, "disagree": 0}, "on_each_pair's_order": {"agree": 4, "disagree": 0, "too_close_to_tell": 6}}, "r²SCAN+rVV10 against rev-vdW-DF2": {"on_each_member's_sign": {"agree": 5, "disagree": 0}, "on_each_pair's_order": {"agree": 4, "disagree": 0, "too_close_to_tell": 6}, "mean_difference": 10.0, "mean_absolute_difference_as_percent_of_the_mean_size": 2.6, "mean_absolute_difference_in_changes_between_members_as_percent_of_their_mean_size": 16.7}, "optB88-vdW against rev-vdW-DF2": {"on_each_member's_sign": {"agree": 5, "disagree": 0}, "on_each_pair's_order": {"agree": 4, "disagree": 0, "too_close_to_tell": 6}, "mean_difference": 10.0, "mean_absolute_difference_as_percent_of_the_mean_size": 2.6, "mean_absolute_difference_in_changes_between_members_as_percent_of_their_mean_size": 16.7}}}, {"quantity": "the lowest temperature at which the precursor by itself goes on depositing if its carbon can also become graphite with no barrier, in K", "methods_and_checks": ["Our own mean-field simulations of thermal ALD on one face of the film, every 25 °C from 50 to 650 °C, with rate constants from plane-wave DFT: rev-vdW-DF2's structures and vibrations, and each functional's single points. Doses are 10 Pa of the precursor for 2 s and 100 Pa of each co-reactant for 10 s. optB88-vdW is close kin to rev-vdW-DF2, and RPBE has no dispersion, which can give a molecule a false barrier to landing. The model has only the film's own surface and buries free carbon only where a quantity says so, so it can miss the decomposition that ends a real window. It assumes that by-products never return, so that an uphill cycle can run, that a dose of Si or B limits itself, and that just one layer of a compound film can react in a cycle, and mixes freely. It also assumes that H and a co-reactant's own species don't crowd the precursor's, though in DFT's layers they do. Many windows rest on that, so a note gives rev-vdW-DF2's value with shared crowding where it differs. Each cycle has its own list of steps, whose choice can change a carbon-bearing precursor's growth hundreds of times, and decide whether there is any. A full layer can jam, since a step's products need their whole size in it, which can give a false lack of growth. Growth can be very sensitive to those sizes: making one residue 7% smaller cut one cycle's a hundredfold, and giving fragments that differ only in H their own sizes, in place of one, moved some onsets by over 200 K, in several functionals alike. Growth counts as the film's where it's near its composition, the precursor doesn't go on depositing with its residues, and no one foreign solid stays favoured, with over one atom a nm² of its foreign elements on the face, through all the doses (in unlimited growth, the precursor's) of the last cycle, or of most of the last ones where they swing. One usually is after some dose, so a real film may be impure. Growth doesn't count as self-limited where a longer dose of the precursor, or of a co-reactant with Al or Zn, was found to raise the deposit steeply, to several layers. All four functionals put every checked deposition from a halide, a carbonyl or RuO4 too far uphill, by about half of its enthalpy's mean size, so a lack of growth, or etching, may be false even where they agree. This model missed our pass mark against published processes (70% of each outcome right, and temperatures within 50 K, better than guessing their median and 75% in order). So did an earlier version, whose cases guided its changes. It ran at its own doses, on flat faces, and is fitted to no case, but wasn't built blind to any. Growth counted, self-limited or not, at any temperature that the paper tried, unless one foreign solid stayed favoured. The figures are rev-vdW-DF2's. Its new cases are too few for a pass. Of 6 processes that grew the metal, it grew it in 3, but all of those are just old cases with one more dose. In 6 that grew an oxide or a nitride, it grew no metal, but nothing else either. For 7 precursors, its temperatures of decomposition were a mean 219 K from the published ones (42% of the absolute temperature; +162 K with its sign), or 120 K (23%; +40 K) if their carbon can become graphite, against 85 K for guessing their median. Many of the published ones are only upper bounds, and one is disputed. On the old cases, which are no test of the changes, it grew the metal in 19 of the 24 that did (RPBE in 4, and rev-vdW-DF2 in 2 if every adsorbate crowds every other), and wrongly in 3 of the 11 that didn't. It was off by 78 K (16%; +58 K) in 18 lowest reported temperatures of growth, against 47 K for guessing, and by 267 K (50%; +255 K) in 8 of decomposition, or 126 K (24%; +37 K) with graphite, against 86 K. Temperatures outside 50 to 650 °C count as those ends, and without graphite 9 of the 15 precursors didn't decompose below 650 °C. Most of the processes that grew the metal burn the ligands of Ru, Rh or Ir, and none confirms the model's growth from a chloride, or of a silicide or an aluminide. The model also missed our pass mark on published processes for Co, Cu, Ni, Pt, W and four nitrides, with no silicide or aluminide among them. They were listed beforehand, but the model was then changed after runs on closely related cycles, and a few weren't calculated. In rev-vdW-DF2 it grew the metal in 13 of 15 that did (7 if every adsorbate crowds every other, and 4 in RPBE), though two of those were only a Cu precursor's own decomposition. The count stayed at 13 until more of nitrogen's steps were added, which made it 14, but that came after these results had been seen, so the gain is no test. It grew the metal in just 2 of 12 more that had been set aside as poorer tests. It grew a conducting nitride in 2 of 10 that did, and only from 450 °C. Of 28 that gave an oxide, another nitride or nothing, it wrongly grew the conductor in 11 (4 with that crowding), and nothing in 14. With O₂ or O₃ as the only co-reactant, all 12 processes of Co, Cu, Ni and W really gave oxides, but it gave the metal in 7. It was off by a mean 122 K (23% of the absolute temperature; +89 K with its sign) in 11 lowest reported temperatures of growth, most of all on the nitrides, against 79 K for guessing their median. In 11 temperatures of decomposition, many only bounds and none on Cu or Ni, it was off by 264 K (51%; +264 K), or 135 K (26%; +84 K) with graphite, against 66 K. Those figures count as 650 °C the 2 that didn't grow below that, and the 7 that didn't decompose (1 with graphite)."], "members": [{"member": "C49-TiSi₂(021)", "note": "No temperature can be given in RPBE. Any metal from the precursor by itself grows at this compound face's rates, though it would soon cover the face, so such growth may be false. The precursor's carbon has no sink in the model's main runs, so any that stays shuts the face, and limits the growth by assumption. A lack of deposition by the precursor alone, or a window's upper end, is therefore no sign that it's stable. In the other limit, if its carbon can also become graphite with no barrier, which may be too easy, the precursor alone first goes on depositing at 400 °C in rev-vdW-DF2. Only bare C atoms and chains become graphite, so any other fragments can jam the face, and delay that by over 100 K.", "rev-vdW-DF2": 673.0, "r²SCAN+rVV10": 698.0, "optB88-vdW": 648.0}, {"member": "C54-TiSi₂(111)", "note": "No temperature can be given in RPBE. The precursor's carbon has no sink in the model's main runs, so any that stays shuts the face, and limits the growth by assumption. A lack of deposition by the precursor alone, or a window's upper end, is therefore no sign that it's stable. In the other limit, if its carbon can also become graphite with no barrier, which may be too easy, the precursor alone first goes on depositing at 425 °C in rev-vdW-DF2. Only bare C atoms and chains become graphite, so any other fragments can jam the face, and delay that by over 100 K.", "rev-vdW-DF2": 698.0, "r²SCAN+rVV10": 748.0, "optB88-vdW": 723.0}, {"member": "C54-TiSi₂(131)", "note": "No temperature can be given in RPBE. With shared crowding, 623 K. The precursor's carbon has no sink in the model's main runs, so any that stays shuts the face, and limits the growth by assumption. A lack of deposition by the precursor alone, or a window's upper end, is therefore no sign that it's stable. In the other limit, if its carbon can also become graphite with no barrier, which may be too easy, the precursor alone first goes on depositing at 325 °C in rev-vdW-DF2. Only bare C atoms and chains become graphite, so any other fragments can jam the face, and delay that by over 100 K.", "rev-vdW-DF2": 598.0, "r²SCAN+rVV10": 623.0, "optB88-vdW": 598.0}, {"member": "TiSi(210)", "note": "No temperature can be given in RPBE. The precursor's carbon has no sink in the model's main runs, so any that stays shuts the face, and limits the growth by assumption. A lack of deposition by the precursor alone, or a window's upper end, is therefore no sign that it's stable. In the other limit, if its carbon can also become graphite with no barrier, which may be too easy, the precursor alone first goes on depositing at 425 °C in rev-vdW-DF2. Only bare C atoms and chains become graphite, so any other fragments can jam the face, and delay that by over 100 K.", "rev-vdW-DF2": 698.0, "r²SCAN+rVV10": 698.0, "optB88-vdW": 648.0}, {"member": "Ti₅Si₃(0001)", "note": "No temperature can be given in rev-vdW-DF2, r²SCAN+rVV10 and optB88-vdW. With shared crowding, 523 K. Any metal from the precursor by itself grows at this compound face's rates, though it would soon cover the face, so such growth may be false. The precursor's carbon has no sink in the model's main runs, so any that stays shuts the face, and limits the growth by assumption. A lack of deposition by the precursor alone, or a window's upper end, is therefore no sign that it's stable. In the other limit, if its carbon can also become graphite with no barrier, which may be too easy, the precursor alone still stops up to 650 °C in rev-vdW-DF2. Other residues, or fragments that don't reach bare C, can still shut the face, so that is no sign of stability either.", "RPBE": 398.0}], "agreement": {"margin": 25.0, "all methods but RPBE": {"on_each_member's_sign": {"agree": 4, "disagree": 0}, "on_each_pair's_order": {"agree": 3, "disagree": 0, "too_close_to_tell": 3}}, "all methods": {"on_each_member's_sign": {"agree": 4, "disagree": 0}, "on_each_pair's_order": {"agree": 3, "disagree": 0, "too_close_to_tell": 3}}, "r²SCAN+rVV10 against rev-vdW-DF2": {"on_each_member's_sign": {"agree": 4, "disagree": 0}, "on_each_pair's_order": {"agree": 3, "disagree": 0, "too_close_to_tell": 3}, "mean_difference": 25.0, "mean_absolute_difference_as_percent_of_the_mean_size": 3.7, "mean_absolute_difference_in_changes_between_members_as_percent_of_their_mean_size": 46.2}, "optB88-vdW against rev-vdW-DF2": {"on_each_member's_sign": {"agree": 4, "disagree": 0}, "on_each_pair's_order": {"agree": 3, "disagree": 0, "too_close_to_tell": 3}, "mean_difference": -12.5, "mean_absolute_difference_as_percent_of_the_mean_size": 3.7, "mean_absolute_difference_in_changes_between_members_as_percent_of_their_mean_size": 76.9}}}, {"quantity": "the width of the film's window of self-limited growth up to 400 °C, in K (25 for each temperature in it)", "methods_and_checks": ["Our own mean-field simulations of thermal ALD on one face of the film, every 25 °C from 50 to 650 °C, with rate constants from plane-wave DFT: rev-vdW-DF2's structures and vibrations, and each functional's single points. Doses are 10 Pa of the precursor for 2 s and 100 Pa of each co-reactant for 10 s. optB88-vdW is close kin to rev-vdW-DF2, and RPBE has no dispersion, which can give a molecule a false barrier to landing. The model has only the film's own surface and buries free carbon only where a quantity says so, so it can miss the decomposition that ends a real window. It assumes that by-products never return, so that an uphill cycle can run, that a dose of Si or B limits itself, and that just one layer of a compound film can react in a cycle, and mixes freely. It also assumes that H and a co-reactant's own species don't crowd the precursor's, though in DFT's layers they do. Many windows rest on that, so a note gives rev-vdW-DF2's value with shared crowding where it differs. Each cycle has its own list of steps, whose choice can change a carbon-bearing precursor's growth hundreds of times, and decide whether there is any. A full layer can jam, since a step's products need their whole size in it, which can give a false lack of growth. Growth can be very sensitive to those sizes: making one residue 7% smaller cut one cycle's a hundredfold, and giving fragments that differ only in H their own sizes, in place of one, moved some onsets by over 200 K, in several functionals alike. Growth counts as the film's where it's near its composition, the precursor doesn't go on depositing with its residues, and no one foreign solid stays favoured, with over one atom a nm² of its foreign elements on the face, through all the doses (in unlimited growth, the precursor's) of the last cycle, or of most of the last ones where they swing. One usually is after some dose, so a real film may be impure. Growth doesn't count as self-limited where a longer dose of the precursor, or of a co-reactant with Al or Zn, was found to raise the deposit steeply, to several layers. All four functionals put every checked deposition from a halide, a carbonyl or RuO4 too far uphill, by about half of its enthalpy's mean size, so a lack of growth, or etching, may be false even where they agree. This model missed our pass mark against published processes (70% of each outcome right, and temperatures within 50 K, better than guessing their median and 75% in order). So did an earlier version, whose cases guided its changes. It ran at its own doses, on flat faces, and is fitted to no case, but wasn't built blind to any. Growth counted, self-limited or not, at any temperature that the paper tried, unless one foreign solid stayed favoured. The figures are rev-vdW-DF2's. Its new cases are too few for a pass. Of 6 processes that grew the metal, it grew it in 3, but all of those are just old cases with one more dose. In 6 that grew an oxide or a nitride, it grew no metal, but nothing else either. For 7 precursors, its temperatures of decomposition were a mean 219 K from the published ones (42% of the absolute temperature; +162 K with its sign), or 120 K (23%; +40 K) if their carbon can become graphite, against 85 K for guessing their median. Many of the published ones are only upper bounds, and one is disputed. On the old cases, which are no test of the changes, it grew the metal in 19 of the 24 that did (RPBE in 4, and rev-vdW-DF2 in 2 if every adsorbate crowds every other), and wrongly in 3 of the 11 that didn't. It was off by 78 K (16%; +58 K) in 18 lowest reported temperatures of growth, against 47 K for guessing, and by 267 K (50%; +255 K) in 8 of decomposition, or 126 K (24%; +37 K) with graphite, against 86 K. Temperatures outside 50 to 650 °C count as those ends, and without graphite 9 of the 15 precursors didn't decompose below 650 °C. Most of the processes that grew the metal burn the ligands of Ru, Rh or Ir, and none confirms the model's growth from a chloride, or of a silicide or an aluminide. The model also missed our pass mark on published processes for Co, Cu, Ni, Pt, W and four nitrides, with no silicide or aluminide among them. They were listed beforehand, but the model was then changed after runs on closely related cycles, and a few weren't calculated. In rev-vdW-DF2 it grew the metal in 13 of 15 that did (7 if every adsorbate crowds every other, and 4 in RPBE), though two of those were only a Cu precursor's own decomposition. The count stayed at 13 until more of nitrogen's steps were added, which made it 14, but that came after these results had been seen, so the gain is no test. It grew the metal in just 2 of 12 more that had been set aside as poorer tests. It grew a conducting nitride in 2 of 10 that did, and only from 450 °C. Of 28 that gave an oxide, another nitride or nothing, it wrongly grew the conductor in 11 (4 with that crowding), and nothing in 14. With O₂ or O₃ as the only co-reactant, all 12 processes of Co, Cu, Ni and W really gave oxides, but it gave the metal in 7. It was off by a mean 122 K (23% of the absolute temperature; +89 K with its sign) in 11 lowest reported temperatures of growth, most of all on the nitrides, against 79 K for guessing their median. In 11 temperatures of decomposition, many only bounds and none on Cu or Ni, it was off by 264 K (51%; +264 K), or 135 K (26%; +84 K) with graphite, against 66 K. Those figures count as 650 °C the 2 that didn't grow below that, and the 7 that didn't decompose (1 with graphite)."], "members": [{"member": "C49-TiSi₂(021)", "note": "Any metal from the precursor by itself grows at this compound face's rates, though it would soon cover the face, so such growth may be false. The precursor's carbon has no sink in the model's main runs, so any that stays shuts the face, and limits the growth by assumption. A lack of deposition by the precursor alone, or a window's upper end, is therefore no sign that it's stable. In the other limit, if its carbon can also become graphite with no barrier, which may be too easy, the precursor alone first goes on depositing at 400 °C in rev-vdW-DF2. Only bare C atoms and chains become graphite, so any other fragments can jam the face, and delay that by over 100 K. Near or below the simulated amounts of SiCl*, DFT's layers rebuild the face or react, so their saturation is unsure, and a real face may go on reacting.", "rev-vdW-DF2": 0.0, "r²SCAN+rVV10": 0.0, "optB88-vdW": 0.0, "RPBE": 0.0}, {"member": "C54-TiSi₂(111)", "note": "The precursor's carbon has no sink in the model's main runs, so any that stays shuts the face, and limits the growth by assumption. A lack of deposition by the precursor alone, or a window's upper end, is therefore no sign that it's stable. In the other limit, if its carbon can also become graphite with no barrier, which may be too easy, the precursor alone first goes on depositing at 425 °C in rev-vdW-DF2. Only bare C atoms and chains become graphite, so any other fragments can jam the face, and delay that by over 100 K. Near or below the simulated amounts of Si*, DFT's layers rebuild the face or react, so their saturation is unsure, and a real face may go on reacting.", "rev-vdW-DF2": 0.0, "r²SCAN+rVV10": 0.0, "optB88-vdW": 0.0, "RPBE": 0.0}, {"member": "C54-TiSi₂(131)", "note": "The precursor's carbon has no sink in the model's main runs, so any that stays shuts the face, and limits the growth by assumption. A lack of deposition by the precursor alone, or a window's upper end, is therefore no sign that it's stable. In the other limit, if its carbon can also become graphite with no barrier, which may be too easy, the precursor alone first goes on depositing at 325 °C in rev-vdW-DF2. Only bare C atoms and chains become graphite, so any other fragments can jam the face, and delay that by over 100 K. Near or below the simulated amounts of Si*, DFT's layers rebuild the face or react, so their saturation is unsure, and a real face may go on reacting.", "rev-vdW-DF2": 0.0, "r²SCAN+rVV10": 0.0, "optB88-vdW": 0.0, "RPBE": 0.0}, {"member": "TiSi(210)", "note": "The precursor's carbon has no sink in the model's main runs, so any that stays shuts the face, and limits the growth by assumption. A lack of deposition by the precursor alone, or a window's upper end, is therefore no sign that it's stable. In the other limit, if its carbon can also become graphite with no barrier, which may be too easy, the precursor alone first goes on depositing at 425 °C in rev-vdW-DF2. Only bare C atoms and chains become graphite, so any other fragments can jam the face, and delay that by over 100 K.", "rev-vdW-DF2": 0.0, "r²SCAN+rVV10": 0.0, "optB88-vdW": 0.0, "RPBE": 0.0}, {"member": "Ti₅Si₃(0001)", "note": "Any metal from the precursor by itself grows at this compound face's rates, though it would soon cover the face, so such growth may be false. The precursor's carbon has no sink in the model's main runs, so any that stays shuts the face, and limits the growth by assumption. A lack of deposition by the precursor alone, or a window's upper end, is therefore no sign that it's stable. In the other limit, if its carbon can also become graphite with no barrier, which may be too easy, the precursor alone still stops up to 650 °C in rev-vdW-DF2. Other residues, or fragments that don't reach bare C, can still shut the face, so that is no sign of stability either. ", "rev-vdW-DF2": 0.0, "r²SCAN+rVV10": 0.0, "optB88-vdW": 0.0, "RPBE": 0.0}], "agreement": {"margin": 25.0, "all methods but RPBE": {"on_each_member's_sign": {"agree": 0, "disagree": 0, "too_close_to_tell": 5}, "on_each_pair's_order": {"agree": 0, "disagree": 0, "too_close_to_tell": 10}}, "all methods": {"on_each_member's_sign": {"agree": 0, "disagree": 0, "too_close_to_tell": 5}, "on_each_pair's_order": {"agree": 0, "disagree": 0, "too_close_to_tell": 10}}, "r²SCAN+rVV10 against rev-vdW-DF2": {"on_each_member's_sign": {"agree": 0, "disagree": 0, "too_close_to_tell": 5}, "on_each_pair's_order": {"agree": 0, "disagree": 0, "too_close_to_tell": 10}, "mean_difference": 0.0, "mean_absolute_difference_as_percent_of_the_mean_size": null, "mean_absolute_difference_in_changes_between_members_as_percent_of_their_mean_size": null}, "optB88-vdW against rev-vdW-DF2": {"on_each_member's_sign": {"agree": 0, "disagree": 0, "too_close_to_tell": 5}, "on_each_pair's_order": {"agree": 0, "disagree": 0, "too_close_to_tell": 10}, "mean_difference": 0.0, "mean_absolute_difference_as_percent_of_the_mean_size": null, "mean_absolute_difference_in_changes_between_members_as_percent_of_their_mean_size": null}, "RPBE against rev-vdW-DF2": {"on_each_member's_sign": {"agree": 0, "disagree": 0, "too_close_to_tell": 5}, "on_each_pair's_order": {"agree": 0, "disagree": 0, "too_close_to_tell": 10}, "mean_difference": 0.0, "mean_absolute_difference_as_percent_of_the_mean_size": null, "mean_absolute_difference_in_changes_between_members_as_percent_of_their_mean_size": null}}}]}